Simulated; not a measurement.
{"material": "Fm-3m GdSb(100) on Pa-3 MgSe₂(100)", "family": "metals on semiconductors and insulators", "design": {"substrate": "MgSe2", "film": "GdSb", "fit": 1}, "method": "One abrupt interface between two stoichiometric slabs in vacuum, at 0 K, with the film strained to the substrate. Indices are on the axes of each space group's standard setting. Each crystal was relaxed beforehand in r²SCAN+rVV10 in VASP. The learned potential PET-MAD ranked its faces and endings, and with D3 chose the arrangement, and but for magnetic metals and some other magnets set the film's thinning and inner displacements and each slab's far face, which DFT holds as they are. r²SCAN+rVV10 in our DFT code (PAW, 480 eV, dipole correction) relaxed up to 6 Å on each side of the interface, and the same atoms of each slab alone, for up to three pairs of endings. The values are those of the pair with the highest work of separation less the cost of its two cuts, which is the potential's less what the bare slabs gain in DFT. Band edges are those of the unstrained bulk crystals in HSE06, plus any spin–orbit shift from r²SCAN in VASP, lined up by the atoms' potentials in each slab's middle, and followed to the interface along any field there.", "check_against_measurements": {"summary": "The barriers were compared with published measurements on 249 pairs, whatever face was measured and with a pair's two barriers related by its measured gap, and were 0.45 eV off for electrons and 0.53 for holes (root mean square), with the largest misses on wide gaps. Their differences between two substrates under one metal beat predicting none, though for electrons only narrowly without the gaps of over 5 eV, but those between two metals on one substrate didn't: they were 0.44 eV off against 0.38, though 70% of those measured at 0.2 eV or more had the right sign. The works were compared with those of 62 pairs, mostly from liquid drops on ceramics or glass and then raised by 28% (the median by which the solid metals' calculated surface energies exceed their liquids' measured surface tensions), and were 0.76 J/m² too high on average, most of all on nitrides, SiC and diamond, and their differences were worse than predicting none (1.04 against 0.54 J/m²). The dipole is unchecked. Where two metals' barriers were calculated to differ by 0.65 eV or more, the measured difference was typically a third of that, so a ranking of metals is the calculation's, and may not hold in real contacts. The 25 electron barriers that were calculated at 0.6 eV or less, with 1.5 eV or more for holes, were 0.5 eV too low on average. About a fifth of the library was added after this comparison: most of its magnets, ordered alloys and semimetals, every crystal of over 24 atoms, and those with Pr, Nd or a noble gas. Eleven electron barriers with those metals, seven of them Cr's, were then 0.77 eV off, or 0.43 without Cr on BN, which was 2.2 eV too low. Three more were stopped unfinished.", "properties": {"electron barrier": {"bar": "missed, with an error in a change of substrate of 0.63 eV, against a bar of 0.40 and 1.31 for predicting no change", "least_change_taken_as_resolved": "0.65 eV"}, "hole barrier": {"bar": "missed, with an error in a change of substrate of 0.80 eV, against a bar of 0.40 and 1.71 for predicting no change", "least_change_taken_as_resolved": "0.8 eV"}}, "failed": {"a barrier's change between two metals on one substrate": "an error of 0.44 eV, against a bar of 0.40 and 0.38 for predicting no change", "work of separation": "an error in a change of 1.04 J/m², against a bar of 0.45 and 0.54 for predicting no change"}}, "known_limit": "Against measurements of liquid metals on crystals with a gap, this method's works of separation did worse than predicting no change. They are those of ideal, clean faces, and can be many times the measured ones, above all on diamond, SiC and nitrides. Where our DFT code holds a lanthanide's 4f shell in the core, it uses pslibrary's PAW files with an added f projector. That projector was set by agreement with VASP, so a repeat in VASP isn't wholly independent.", "warnings": ["The 4f electrons of Gd are held in the core, as for a trivalent atom, by pslibrary's PAW files with an added f projector that was set by agreement with VASP.", "Nothing tests how far the two crystals would react in time, or whether this interface could be grown. Other faces, endings or oxygen contents can give very different values."], "caution": "Some of these results are doubtful; see the notes after them.", "substrate": {"formula": "MgSe2", "space_group": "Pa-3", "lattice_lengths_A": [6.441, 6.441, 6.441], "face": "(100)", "cells_in_the_ending": 1, "outer_planes_before_relaxing": "Se₂, Mg₂ at 0.7 Å, Se₂ at 1.4 Å", "on_the_relaxed_bare_face": "each element's outermost atom lies at a depth of 0.0 Å for Se and 0.9 Å for Mg", "hse06_gap_eV": 2.67, "r2scan_rvv10_gap_without_spin_orbit_coupling_eV": 2.09, "spin_orbit_coupling_included": true, "bare_ionisation_energy_eV": 5.95, "bare_electron_affinity_eV": 3.29}, "film": {"formula": "GdSb", "space_group": "Fm-3m", "lattice_lengths_A": [6.228, 6.228, 6.228], "face": "(100)", "cells_in_the_ending": 1, "outer_planes_before_relaxing": "GdSb, GdSb at 3.1 Å", "on_the_relaxed_bare_face": "each element's outermost atom lies at a depth of 0.0 Å for Sb and 0.2 Å for Gd", "note": "The lattice lengths are the unstrained crystal's, and the bare levels the strained film's.", "bare_work_function_eV": 4.1}, "fit": "2 cells of GdSb(100) on 1 of MgSe₂(100), with [010] along [010], in 41.5 Å² and 52 atoms; the film is strained by +3.4% and +3.4% in the plane and −0.9% along its normal", "values": {"electron_barrier_eV": 1.34, "hole_barrier_eV": 1.33, "work_of_separation_J_per_m2": 1.03, "shortest_distance_across_A": 2.87, "interface_dipole_eV": -0.52}, "standard_errors": {}, "definitions": {"electron_barrier_eV": "The substrate's conduction edge less the Fermi level.", "hole_barrier_eV": "The Fermi level less the substrate's valence edge.", "work_of_separation_J_per_m2": "The energy to part the interface into two relaxed slabs, with the film still strained.", "shortest_distance_across_A": "The shortest distance between an atom of the substrate and one of the film.", "interface_dipole_eV": "How far joining raises the film's levels against the substrate's, from where a common vacuum level puts them."}, "search": ["the learned potential PET-MAD, with D3's dispersion, relaxed 32 placings, and has a work of separation of 1.09 J/m² for this one", "MgSe₂ ends, before relaxing and in one cell of its face, in Se₂, Mg₂ at 0.7 Å, Se₂ at 1.4 Å", "GdSb ends, before relaxing and in one cell of its face, in GdSb, GdSb at 3.1 Å", "the potential has no spin, and was given Y in place of Gd"], "other_endings": [], "bonding": "shortest distance across 2.87 Å (Gd–Se, the film's atom first); contacts within 1.17 times their covalent radii and 0.7 Å of both atoms' shortest: Gd–Se 4.8 per nm² at 2.87 Å, Sb–Mg 4.8 per nm² at 3.17 Å", "structure": {"cell_A": [[6.441, 0.0, 0.0], [0.0, 6.441, 0.0], [0.0, 0.0, 43.2]], "symbols": "Se Se Mg Mg Se Se Se Se Mg Mg Se Se Se Se Mg Mg Se Se Se Se Mg Mg Se Se Se Se Mg Mg Se Se Se Se Mg Mg Se Se Gd Sb Gd Sb Gd Sb Gd Sb Gd Sb Gd Sb Gd Sb Gd Sb", "substrate_atoms": 36, "positions_from_the_learned_potential_A": [[3.93, 4.03, 6.93], [5.73, 0.81, 6.94], [6.32, 3.25, 7.86], [3.34, 0.03, 7.86], [2.53, 2.61, 8.25], [0.69, 5.83, 8.26], [3.93, 5.73, 10.29], [5.73, 2.51, 10.29], [0.03, 6.42, 10.88], [3.18, 3.2, 10.88], [2.53, 0.69, 11.61], [0.69, 3.91, 11.61], [3.91, 3.91, 13.46], [5.76, 0.69, 13.46], [0.0, 3.22, 14.14], [3.22, 0.0, 14.14], [2.53, 2.53, 14.83], [0.69, 5.76, 14.83], [3.91, 5.76, 16.68], [5.76, 2.53, 16.68], [0.0, 0.0, 17.36], [3.22, 3.22, 17.36], [2.53, 0.69, 18.05], [0.69, 3.91, 18.05], [3.9, 3.91, 19.89], [5.76, 0.69, 19.89], [0.0, 3.22, 20.54], [3.22, 0.0, 20.54], [2.54, 2.54, 21.28], [0.68, 5.76, 21.27], [3.95, 5.73, 23.09], [5.7, 2.52, 23.09], [6.41, 0.02, 23.82], [3.24, 3.23, 23.83], [2.51, 0.67, 24.39], [0.71, 3.9, 24.39], [6.44, 0.51, 36.05], [6.44, 3.73, 36.27], [0.0, 3.73, 33.16], [6.44, 0.51, 33.09], [6.44, 0.51, 30.0], [0.02, 3.74, 30.12], [6.38, 3.73, 27.1], [6.41, 0.54, 26.92], [3.21, 3.73, 36.05], [3.22, 0.51, 36.27], [3.22, 0.51, 33.16], [3.22, 3.73, 33.09], [3.23, 3.73, 30.0], [3.2, 0.52, 30.12], [3.3, 0.52, 27.1], [3.26, 3.76, 26.92]], "relaxed_positions_A": [[3.93, 4.03, 6.93], [5.73, 0.81, 6.94], [6.32, 3.25, 7.86], [3.34, 0.03, 7.86], [2.53, 2.61, 8.25], [0.69, 5.83, 8.26], [3.93, 5.73, 10.29], [5.73, 2.51, 10.29], [0.03, 6.42, 10.88], [3.18, 3.2, 10.88], [2.53, 0.69, 11.61], [0.69, 3.91, 11.61], [3.91, 3.91, 13.46], [5.76, 0.69, 13.46], [0.0, 3.22, 14.14], [3.22, 0.0, 14.14], [2.53, 2.53, 14.83], [0.69, 5.76, 14.83], [3.91, 5.76, 16.68], [5.76, 2.53, 16.68], [0.0, 0.0, 17.36], [3.22, 3.22, 17.36], [2.53, 0.69, 18.05], [0.69, 3.91, 18.05], [3.9, 3.9, 19.89], [5.76, 0.68, 19.89], [-0.0, 3.22, 20.57], [3.22, -0.0, 20.57], [2.54, 2.54, 21.28], [0.67, 5.76, 21.28], [3.95, 5.74, 23.11], [5.71, 2.52, 23.11], [6.41, 0.02, 23.85], [3.25, 3.24, 23.85], [2.5, 0.7, 24.39], [0.72, 3.92, 24.39], [6.44, 0.51, 36.17], [6.44, 3.73, 36.39], [0.0, 3.73, 33.28], [6.44, 0.52, 33.21], [6.45, 0.51, 30.11], [0.02, 3.73, 30.2], [6.4, 3.72, 27.15], [6.4, 0.53, 26.98], [3.22, 3.73, 36.17], [3.22, 0.51, 36.39], [3.22, 0.51, 33.28], [3.22, 3.74, 33.21], [3.22, 3.73, 30.11], [3.21, 0.51, 30.2], [3.26, 0.5, 27.15], [3.26, 3.75, 26.98]], "largest_force_eV_per_A": 0.026}, "notes_on_the_results": {"warnings": ["GdSb has few states at its Fermi level, which its faces, strain or doping can therefore move, and it's calculated without spin–orbit coupling."]}, "run_times": ["structure search with the learned potential PET-MAD and D3 (52 atoms): 114 s on 16 vCPUs (AMD EPYC).", "r²SCAN+rVV10 potentials and edges of a bulk crystal in our DFT code (12 atoms): 12 s on 16 vCPUs (Intel Xeon).", "HSE06 band edges of a bulk crystal in our DFT code (12 atoms): 14 s on 16 vCPUs (AMD EPYC).", "r²SCAN+rVV10 relaxation of a slab in our DFT code, 2 runs (16 to 52 atoms): 68 to 431 s each on 16 vCPUs (AMD EPYC).", "r²SCAN+rVV10 single point of a slab in our DFT code, 2 runs (16 to 52 atoms): 45 to 2,996 s each on 16 vCPUs (AMD EPYC).", "r²SCAN+rVV10 relaxation of a slab in our DFT code (36 atoms): 35 s on 16 vCPUs (AMD EPYC).", "r²SCAN+rVV10 single point of a slab in our DFT code (36 atoms): 153 s on 16 vCPUs (AMD EPYC)."]}